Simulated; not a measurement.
{"formula": "Y4RhInGe4", "space_group": "C2/m", "property": "plasma frequency and Fermi velocity", "method": {"name": "r²SCAN", "program": "The DFT code and BoltzTraP2 26.3.1", "known_error": "In our tests on 28 metals, its plasma frequencies missed the measured ones by 13% in the median and were mostly too high, most of all in the magnets Fe and FeSn, at 1.7 and 2.6 times the measured."}, "notes": ["BoltzTraP2 interpolated the bands from 2800 irreducible k-points. The sums over the Fermi surface are at 300 K, without spin–orbit coupling. The plasma frequency is Drude's, unscreened. All electrons are taken to have one mean free path λ, which isn't calculated. Correlations that make electrons heavier are left out."], "structure": {"cell": {"a": 20.307, "b": 4.252, "c": 10.306, "beta": 105.05}, "sites": [["Y", "4i", 0.2782, 0, 0.1563], ["Y", "4i", 0.3711, 0, 0.5075], ["Y", "4i", 0.373, 0, 0.8605], ["Y", "4i", 0.4579, 0, 0.2269], ["Rh", "4i", 0.2408, 0, 0.6055], ["In", "2a", 0, 0, 0], ["In", "2c", 0, 0, 0.5], ["Ge", "4i", 0.063, 0, 0.2817], ["Ge", "4i", 0.1337, 0, 0.6903], ["Ge", "4i", 0.1456, 0, 0.9518], ["Ge", "4i", 0.1956, 0, 0.3502]], "relaxed_in": "r²SCAN", "starting_structure": "a guess, made by putting other elements into another crystal's structure, and relaxing or resizing it with learned potentials"}, "values": {"plasma_frequency_eV": 1.68, "rms_fermi_velocity_1e5_m_per_s": 2.83, "resistivity_times_mean_free_path_1e-16_ohm_m2": 53.2, "lowest_plasma_frequency_eV": 1.23, "highest_plasma_frequency_eV": 2.2, "resistivity_times_mean_free_path_along_best_axis_1e-16_ohm_m2": 33.0, "resistivity_times_mean_free_path_along_worst_axis_1e-16_ohm_m2": 88.5}, "ground_state": {"method": "r²SCAN", "program": "dft", "energy_above_hull_meV_per_atom": 0, "magnetic_order": "none"}, "notes_on_the_results": {"notes": ["The plasma frequency is 2.20 eV along b, 1.46 at 6° from a and 1.23 at 6° from the normal to the ab plane, with a root mean square of 1.68. On their own k-mesh, these sums have 0.29 states per eV and atom at the Fermi level.", "The resistivity times λ is 33.0 × 10⁻¹⁶ Ω m² along b, 67.6 at 4° from a and 88.5 at 4° from the normal to the ab plane, with a harmonic mean of 53.2."]}, "run_times": {"this_property": ["r²SCAN single point with band energies, 11 runs (20 atoms, 108 k-points): from 35 s (bands at 320 k-points) to 4.3 min (bands at 1,077 k-points) on 16 vCPUs, summing to 20 min.", "BoltzTraP2, band interpolation and Boltzmann transport, 5 runs (20 atoms): from 2 s (6 bands, 60 irreducible k-points) to 35 s (7 bands, 2,800 irreducible k-points) on 4 vCPUs (Intel Xeon), summing to 46 s.", "Together these used 5.4 vCPU-hours."]}}